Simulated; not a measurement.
{"material": "amorphous Si₇₃Al₂₇ oxynitride with 20% N", "family": "silicate, aluminate and oxynitride glasses", "design": {"Al": 27, "Mg": 0, "Sr": 0, "La": 0, "Y": 0, "Sc": 0, "Ta": 0, "Ti": 0, "nitrogen": 20}, "nominal_atomic_percent": {"Si": 27.08, "Al": 10.02, "O": 50.32, "N": 12.58}, "method": "One small cell of this glass, which a learned potential quenched from the melt. r²SCAN in the DFT code relaxed the atoms without spin, in a cell whose volume the potential had set, and HSE06 was run on the result. A gap lies between a cell's highest filled and lowest empty levels at Γ, so tail and defect states count. The formation energy is from the elements' crystals and O₂ and N₂ molecules, with no correction. The quench is many orders of magnitude faster than any real melt's, and the glass has no hydrogen or pores, so a deposited film may be denser or lighter. This composition may crystallise, unmix or lose nitrogen when it is really melted.", "check_against_measurements": "None of these values has been checked against measurements.", "atoms_in_the_cell": {"Al": 8, "N": 10, "O": 41, "Si": 22}, "shows_crystalline_order": false, "formation_energy_ev_per_atom": -2.521, "r2scan_gap_ev": 3.254, "hse06_gap_ev": 4.17, "relaxation": {"converged": true, "steps": 6, "energy_change_ev": -0.114, "largest_force_left_ev_per_angstrom": 0.057}, "structure_from_the_learned_potential": {"cubic_cell_side_angstrom": 10.211, "positions_angstrom": {"Al": [[7.874, 3.736, 4.148], [3.552, 1.084, 5.871], [5.117, 1.909, 1.583], [6.237, 7.943, 2.201], [0.483, 8.613, 8.842], [6.514, 0.51, 7.323], [3.42, 4.873, 0.834], [6.942, 3.611, 6.89]], "N": [[8.587, 4.101, 6.042], [5.719, 7.425, 8.107], [7.536, 9.317, 6.818], [3.815, 8.605, 9.936], [4.358, 3.888, 2.193], [2.676, 6.5, 1.254], [3.831, 2.291, 4.505], [9.355, 8.956, 4.696], [1.628, 7.13, 8.771], [3.263, 7.336, 4.025]], "O": [[10.198, 9.364, 7.38], [1.363, 10.041, 9.831], [0.533, 1.808, 1.033], [8.195, 6.119, 0.405], [6.637, 8.337, 0.403], [1.907, 4.415, 7.772], [5.618, 6.355, 1.94], [0.622, 7.401, 2.88], [0.712, 2.166, 8.609], [8.832, 1.056, 9.681], [3.471, 9.71, 5.207], [2.193, 3.77, 0.359], [6.509, 3.07, 5.178], [2.385, 9.061, 1.964], [2.743, 4.76, 4.476], [9.252, 2.715, 3.979], [7.066, 4.367, 2.802], [9.043, 6.211, 4.327], [8.167, 7.9, 2.311], [3.987, 5.81, 9.357], [9.378, 8.422, 10.008], [2.949, 1.875, 7.28], [0.166, 6.155, 6.675], [9.973, 5.16, 9.005], [0.88, 2.779, 6.032], [5.539, 7.983, 5.476], [9.008, 1.154, 6.122], [3.733, 0.947, 0.976], [7.672, 6.586, 6.499], [9.989, 4.322, 1.335], [3.872, 6.071, 6.558], [5.811, 4.651, 7.67], [5.255, 8.982, 3.128], [8.107, 3.641, 9.796], [5.432, 1.014, 5.974], [7.067, 2.141, 7.971], [1.732, 3.132, 2.854], [5.698, 10.091, 8.714], [5.21, 5.409, 4.356], [6.351, 1.914, 0.378], [5.96, 1.535, 3.096]], "Si": [[9.432, 7.704, 3.674], [2.238, 7.518, 2.573], [5.48, 1.943, 4.56], [4.868, 5.928, 7.867], [9.087, 4.807, 0.071], [8.246, 7.701, 0.609], [2.927, 7.104, 9.882], [3.149, 3.477, 3.548], [1.67, 2.824, 7.466], [7.57, 2.139, 9.602], [1.062, 3.297, 1.399], [6.668, 7.882, 6.679], [8.981, 5.803, 5.925], [5.607, 5.01, 2.81], [0.947, 5.711, 8.054], [9.113, 9.659, 6.178], [9.579, 2.572, 5.555], [0.267, 1.192, 9.795], [5.444, 8.637, 9.3], [2.919, 9.822, 0.626], [4.378, 8.608, 4.464], [3.75, 5.939, 4.923]]}}, "structure_relaxed_by_dft": {"cubic_cell_side_angstrom": 10.211, "positions_angstrom": {"Al": [[7.908, 3.788, 4.158], [3.545, 1.097, 5.858], [5.13, 1.918, 1.603], [6.231, 7.967, 2.2], [0.488, 8.612, 8.837], [6.487, 0.516, 7.327], [3.427, 4.865, 0.857], [6.946, 3.621, 6.904]], "N": [[8.591, 4.09, 6.078], [5.686, 7.435, 8.078], [7.508, 9.328, 6.836], [3.818, 8.589, 9.962], [4.38, 3.882, 2.196], [2.671, 6.488, 1.26], [3.838, 2.32, 4.51], [9.34, 8.855, 4.769], [1.635, 7.132, 8.771], [3.275, 7.347, 4.007]], "O": [[10.186, 9.383, 7.4], [1.366, 10.041, 9.824], [0.559, 1.811, 1.008], [8.179, 6.087, 0.425], [6.639, 8.327, 0.394], [1.898, 4.422, 7.762], [5.601, 6.377, 1.952], [0.616, 7.371, 2.882], [0.702, 2.176, 8.584], [8.847, 1.047, 9.672], [3.463, 9.729, 5.182], [2.219, 3.762, 0.342], [6.522, 3.101, 5.188], [2.362, 9.049, 1.959], [2.73, 4.796, 4.428], [9.248, 2.723, 3.997], [7.083, 4.393, 2.805], [9.047, 6.128, 4.32], [8.153, 7.878, 2.312], [3.973, 5.813, 9.352], [9.384, 8.36, 9.998], [2.949, 1.881, 7.276], [0.151, 6.172, 6.687], [9.976, 5.177, 9.011], [0.886, 2.784, 6.016], [5.536, 7.988, 5.448], [9.019, 1.151, 6.114], [3.751, 0.929, 1.001], [7.666, 6.603, 6.478], [10.019, 4.318, 1.316], [3.867, 6.051, 6.545], [5.798, 4.65, 7.685], [5.245, 9.014, 3.115], [8.122, 3.629, 9.785], [5.43, 1.025, 5.963], [7.073, 2.125, 7.978], [1.743, 3.136, 2.837], [5.658, 10.1, 8.721], [5.21, 5.402, 4.36], [6.368, 1.91, 0.385], [5.985, 1.569, 3.111]], "Si": [[9.443, 7.659, 3.707], [2.225, 7.509, 2.58], [5.489, 1.978, 4.569], [4.85, 5.93, 7.861], [9.097, 4.802, 0.075], [8.246, 7.677, 0.62], [2.919, 7.089, 9.889], [3.143, 3.488, 3.546], [1.669, 2.831, 7.449], [7.589, 2.124, 9.608], [1.081, 3.292, 1.38], [6.659, 7.891, 6.653], [8.974, 5.794, 5.938], [5.619, 5.027, 2.817], [0.94, 5.722, 8.052], [9.091, 9.652, 6.198], [9.574, 2.569, 5.563], [0.279, 1.193, 9.775], [5.426, 8.635, 9.288], [2.927, 9.817, 0.649], [4.373, 8.63, 4.449], [3.752, 5.953, 4.906]]}}, "run_times": ["a learned potential's quench at 7 K/ps in LAMMPS, 4 melts to a run, 4 runs (399 atoms): 3,354 to 4,564 s each on 4 vCPUs (AMD EPYC, Intel Xeon).", "a learned potential's quench of 6 small cells in LAMMPS (81 atoms): 190 s on 4 vCPUs (Intel Xeon).", "r²SCAN relaxation, 6 runs (78 to 81 atoms): 18 to 36 s each on 16 vCPUs (AMD EPYC, Intel Xeon).", "r²SCAN single point, 6 runs (78 to 81 atoms): 6 to 14 s each on 16 vCPUs (AMD EPYC, Intel Xeon).", "HSE06 single point, 6 runs (78 to 81 atoms): 15 to 30 s each on 16 vCPUs (AMD EPYC, Intel Xeon)."]}